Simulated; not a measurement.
{"property": "local vibrational modes of a defect", "host": "α-quartz SiO₂", "formula": "SiO2", "defect": "C on a site of Si paired with an interstitial K", "symbol": "C_Si–K_i", "charge": "+1", "space_group_of_the_host": "P3_221", "series": ["Local modes of C on a site of Si paired with another defect, in α-quartz SiO₂", "Local modes of C_Si–K_i in α-quartz SiO₂, by charge", "Local modes of C_Si–K_i(+1) across hosts"], "method": "Every value is calculated by DFT, and not measured, in the plane-wave PAW program VASP 6.6.1, and is in the meta-GGA r²SCAN unless it's under another method's name. The cell has 144 sites, on the lattice of r²SCAN in our DFT code, with one mean-value k-point, a cutoff of 500 eV and the PAW files C_GW_new, K_sv_GW, O_GW_new and Si. Its charge has a uniform background, and its forces no correction for that. Each run began with a rough one in PBEsol, from neutral atoms, whose mismatch in charge can set off a BRMIX warning there. The form and spin that it starts from were the lowest at this charge in HSE06, in a search of many sites, shapes and spins in our DFT code, on an earlier build, in which this charge is stable for some Fermi levels. That leaves out states whose carrier spreads into the host's bands. Such a search misses a lower form in about 4% of cases. r²SCAN relaxed that start, and moved the light atom (C#1) by ±0.02 Å along three axes. The other force constants began as the perfect supercell's in r²SCAN, with guessed springs for new bonds. Those that a local mode needs were then calculated, by further moves along it, until at least 95% of it lay along calculated moves. That analysis is by our own code. To compare methods, the GGAs PBEsol and RPBE were each set to relax the defect in that cell, and to move it there along the highest of those modes, up to three (only the highest of a degenerate set), allowing for a small change in their shape. All keep that one lattice. Each method's own would change its values. There is no dispersion term, spin–orbit coupling, temperature or zero-point expansion of the lattice.", "lab_check": "For modes of heavier atoms, r²SCAN passed a check against 45 measured lines in semiconductors, with none in an oxide. It found no mode for one. Its harmonic values of the rest were 2.0% off on average and 9% at worst, and its changes between defects in one host were 8% off, with the right sign in 269 of the 270 that were over 3%. HSE06 was about 2% off, and PBEsol and RPBE 3 to 4% too low. Over both H and heavier atoms, 45 isotope shifts were 4.6% off. Most of the measured lines were read in abstracts, reviews and tables, and no mode in a gap of the host's bands was among them.", "known_error": "Most defects' modes in such crystals differ by under 3% between this cell and a smaller one. But among those for which the smaller was given up, as here, they differed by up to 15%, and no cell larger than this one was tried. Harder PAW files at 950 eV changed 115 defects' modes by 0.5% on average and 7% at most. Moving every atom changed three defects' by at most 0.2%. A mode near a band's edge can count as local in one cell and not in another, and one can be missed if it's weakly localised, above all in a gap, or if it lies mostly on a displaced neighbour. Under 1,000 cm⁻¹ HSE06's values, which come from its forces, are now and then rough. ", "definitions": "A local mode here lies outside the perfect crystal's phonon bands (over 1% above their top, or in a gap and 2.5% clear of them), and has at least 30% of its kinetic energy on the light atoms and their neighbours. The defect's other atoms may have modes of their own, which are given apart, and only where they were calculated and lie over 2% above the bands. The point group is that of the atoms within about 3 Å of the defect, to 0.05 Å. Modes that it makes degenerate are given as one, at their mean, since the cell's shape and its k-points can split them, and can lower the point group too. Wavenumbers are harmonic unless they're called anharmonic, and are for each element's commonest isotope. Whether a mode shows in infrared absorption or Raman scattering isn't calculated. A light atom's force constants and own wavenumbers are with every other atom held, along its three principal axes, and aren't lines of a spectrum. Its quartiles are those of the wavenumbers among which its kinetic energy along that axis is shared once all atoms move. Inside the host's bands these are rough, since they rest mostly on the perfect crystal's force constants, and are no sharp lines. A small v is a vacancy.", "notes": ["A smaller cell, of 72 sites, was tried first and given up. A light atom's bond came out 1.3% off the search's.", "In a cell of 72 sites with one k-point its structure, its electrons or its highest mode changed, so the methods aren't compared there, and HSE06 wasn't run.", "Its values may then still depend on the cell's size and the k-points.", "RPBE has no value for a mode that may mix strongly with others in that method, or that it found unstable."], "structure_in_r²SCAN": {"shape": "One K lies between the sites, with 7 O at 2.37 to 2.96 Å, 1 C at 2.94 Å and 3 Si at 3.01 to 3.04 Å. One C lies 0.51 Å from a 4-fold site of Si, with 4 O at 1.36 to 1.43 Å and 1 K at 2.94 Å. Those two atoms are 2.94 Å apart.", "point_group": "C1", "atoms_Å": {"C#1": "0.000 0.000 0.000", "O#2": "-0.756 -0.478 1.021", "O#3": "0.072 -0.879 -1.036", "O#4": "-0.577 1.216 -0.487", "O#5": "1.309 0.295 0.500", "K#6": "1.327 2.611 -0.232", "Si#7": "1.255 -1.823 -1.686", "Si#8": "-1.291 2.150 -1.661", "O#9": "-0.141 2.913 -2.562", "Si#10": "2.475 0.072 1.665", "Si#11": "-2.124 0.099 1.735", "O#12": "-1.797 1.332 2.713"}, "largest_force_left_eV/Å": 0.007}, "electrons_in_r²SCAN": {"net_spin_μB": 0, "least_gap_within_one_spin_at_the_k_point_eV": 6.82, "energies_of_other_net_spins_above_it_unrelaxed_eV": {"2 μB": 6.83}}, "top_of_the_host's_phonon_bands_in_r²SCAN": "1226 cm⁻¹, from the force constants of a perfect cell of 144 sites. Those lack the long-range field of the longest longitudinal optical waves, which may lie higher, or in a gap. Without that field a gap among the optical bands can also close, and a mode in it then isn't listed.", "local_modes": [{"r²SCAN_wavenumber_cm⁻¹": 1256, "degeneracy": 1, "lies": "2% above the host's phonon bands, but so near them that the longest longitudinal optical waves, which the cell lacks, may reach it", "shares_of_its_kinetic_energy": {"C#1": 0.32, "O#2": 0.08, "O#3": 0.07, "O#12": 0.06}, "moves_for_a_longest_of_1": {"C#1": "0.48 -0.19 -0.86", "O#2": "-0.30 -0.04 0.32", "O#3": "-0.13 0.25 0.28", "O#4": "-0.03 -0.01 0.07", "O#5": "-0.02 0.02 0.07", "Si#7": "-0.04 0.04 0.03", "Si#8": "-0.01 -0.04 -0.05", "Si#10": "0.04 0.03 -0.06", "Si#11": "-0.05 0.01 0.04", "O#12": "-0.13 -0.28 -0.21"}, "changes_of_bonds_with_those_moves": {"C#1–O#2": 1.26, "C#1–O#3": -1.19, "C#1–K#6": -0.11}, "direction_of_C#1's_move": "31° from the c axis", "isotopes_in_r²SCAN": [{"change": "¹³C in place of ¹²C at C#1", "wavenumber_cm⁻¹": 1242, "shift_cm⁻¹": -13.8}], "by_method_cm⁻¹": {"r²SCAN": 1256, "PBEsol": 1231, "RPBE": 1213}, "methods'_range_as_%_of_their_mean": 3.5}, {"r²SCAN_wavenumber_cm⁻¹": 970, "degeneracy": 1, "lies": "in the gap between the host's phonon bands, from 861 to 1062 cm⁻¹", "shares_of_its_kinetic_energy": {"C#1": 0.55, "O#9": 0.07, "O#5": 0.06, "O#4": 0.04, "O#2": 0.04, "Si#11": 0.02, "O#3": 0.02}, "moves_for_a_longest_of_1": {"C#1": "-0.43 -0.90 -0.02", "O#2": "-0.05 0.21 0.02", "O#3": "0.14 0.11 0.01", "O#4": "-0.03 0.22 -0.06", "O#5": "0.23 0.13 0.08", "Si#7": "-0.09 0.05 0.04", "Si#8": "-0.04 -0.04 0.04", "O#9": "0.18 0.20 -0.16", "Si#10": "-0.03 -0.04 -0.03", "Si#11": "0.11 -0.07 -0.06", "O#12": "-0.07 -0.06 -0.05"}, "changes_of_bonds_with_those_moves": {"C#1–O#2": -0.57, "C#1–O#3": -0.65, "C#1–O#5": 0.85, "C#1–O#4": 0.8, "C#1–K#6": 1.0}, "direction_of_C#1's_move": "89° from the c axis", "isotopes_in_r²SCAN": [{"change": "¹³C in place of ¹²C at C#1", "wavenumber_cm⁻¹": 948, "shift_cm⁻¹": -21.5}], "by_method_cm⁻¹": {"r²SCAN": 970, "PBEsol": 955, "RPBE": 928}, "methods'_range_as_%_of_their_mean": 4.4}, {"r²SCAN_wavenumber_cm⁻¹": 926, "degeneracy": 1, "lies": "in the gap between the host's phonon bands, from 861 to 1062 cm⁻¹", "shares_of_its_kinetic_energy": {"O#2": 0.29, "C#1": 0.21, "O#4": 0.16, "Si#11": 0.1, "Si#8": 0.07, "O#3": 0.05, "O#5": 0.04}, "moves_for_a_longest_of_1": {"C#1": "-0.50 0.31 -0.79", "O#2": "0.89 -0.39 -0.25", "O#3": "0.23 -0.27 0.18", "O#4": "-0.30 0.59 -0.34", "O#5": "0.10 -0.22 0.30", "Si#7": "-0.14 0.08 0.03", "Si#8": "0.18 -0.24 0.23", "O#9": "-0.04 -0.03 0.02", "Si#11": "-0.39 0.17 0.15"}, "changes_of_bonds_with_those_moves": {"C#1–O#2": -0.11, "C#1–O#3": -0.33, "C#1–O#5": 0.81, "C#1–K#6": -0.12}, "direction_of_C#1's_move": "36° from the c axis", "isotopes_in_r²SCAN": [{"change": "¹³C in place of ¹²C at C#1", "wavenumber_cm⁻¹": 921, "shift_cm⁻¹": -5.2}], "by_method_cm⁻¹": {"r²SCAN": 926, "PBEsol": 908}, "methods'_range_as_%_of_their_mean": 2.0}, {"r²SCAN_wavenumber_cm⁻¹": 917, "degeneracy": 1, "lies": "in the gap between the host's phonon bands, from 861 to 1062 cm⁻¹", "shares_of_its_kinetic_energy": {"O#3": 0.27, "O#5": 0.22, "O#4": 0.11, "C#1": 0.1, "Si#7": 0.1, "Si#10": 0.09, "O#2": 0.03}, "moves_for_a_longest_of_1": {"C#1": "0.44 0.13 0.53", "O#2": "-0.02 -0.18 -0.27", "O#3": "-0.80 0.49 0.34", "O#4": "-0.39 0.18 -0.49", "O#5": "0.76 -0.08 0.51", "Si#7": "0.34 -0.26 -0.16", "Si#8": "0.06 -0.11 0.12", "O#9": "0.11 0.12 -0.11", "Si#10": "-0.34 0.04 -0.29"}, "changes_of_bonds_with_those_moves": {"C#1–O#2": -0.23, "C#1–O#3": -0.15, "C#1–O#5": 0.24, "C#1–O#4": 0.72, "C#1–K#6": -0.27}, "isotopes_in_r²SCAN": [{"change": "¹³C in place of ¹²C at C#1", "wavenumber_cm⁻¹": 911, "shift_cm⁻¹": -5.9}]}], "light_atoms_in_r²SCAN": [{"atom": "C#1", "neighbours_Å": {"O#2": 1.357, "O#3": 1.36, "O#5": 1.431, "O#4": 1.431, "K#6": 2.939}, "principal_axes": [{"axis": "-0.46 0.18 0.87", "force_constant_eV/Å²": 48.6, "own_wavenumber_cm⁻¹": 1049, "quartiles_cm⁻¹": [920, 1100, 1260]}, {"axis": "0.41 0.91 0.03", "force_constant_eV/Å²": 37.3, "own_wavenumber_cm⁻¹": 920, "quartiles_cm⁻¹": [970, 970, 970]}, {"axis": "0.79 -0.37 0.50", "force_constant_eV/Å²": 29.2, "own_wavenumber_cm⁻¹": 813, "quartiles_cm⁻¹": [790, 870, 920]}]}], "bonds_by_method_Å": {"mean from C#1 to O#2 and O#3": {"r²SCAN": 1.359, "PBEsol": 1.363, "RPBE": 1.37}}, "host_crystal": {"primitive_cell_Å": ["4.9192 0.0000 0.0000", "-2.4596 4.2602 0.0000", "0.0000 0.0000 5.4160"], "supercell_matrices": {"144 sites": [[-2, 1, 0], [-2, -3, 0], [2, 1, 2]]}}, "run_times": ["r²SCAN relaxation, force constants and local modes, in VASP, in the small cell (73 atoms): 6,470 s on 16 vCPUs (AMD EPYC).", "r²SCAN relaxation, force constants and local modes, in VASP, in the main cell (145 atoms): 14,559 s on 16 vCPUs (AMD EPYC).", "r²SCAN relaxation and displacements, in VASP, in the small cell (73 atoms): 3,245 s on 16 vCPUs (AMD EPYC).", "PBEsol relaxation and displacements, in VASP, in the main cell (145 atoms): 2,011 s on 16 vCPUs (AMD EPYC).", "RPBE relaxation and displacements, in VASP, in the main cell (145 atoms): 3,055 s on 16 vCPUs (AMD EPYC).", "r²SCAN single point at another spin, in VASP, in the main cell (145 atoms): 457 s on 32 vCPUs (AMD EPYC)."]}